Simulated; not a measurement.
{"property": "segregation of a dopant, solute or vacancy to a planar fault", "host": "ZnO", "host_structure": "wurtzite", "fault": "I2 stacking fault on (0 0 0 1)", "guest": "interstitial He, neutral", "series": ["Interstitials at the I2 stacking fault on (0 0 0 1) in wurtzite ZnO"], "definition": "A segregation energy is that of the cell with the guest at a site, less that with it at the reference, 11.8 Å from the fault's middle. A negative one means that the fault binds the guest. The record is for this charge alone, which needn't be the stable one.", "method": "r²SCAN, with plane waves and PAW, in a fixed periodic cell of 240 sites, in which the faults lie 26 Å apart and the guest 11.2 Å from its images. The learned potential PET-MAD, which knows no charge, relaxed 32 starts, in the empty spheres and bonds near the fault and far from it. r²SCAN relaxed every atom from 11 starts, among them the potential's lowest forms, shaken and without symmetry. The plane waves faded out smoothly about a cutoff of 540 eV, with Gaussian smearing of 0.01 eV, and energies are taken to zero width. The k-mesh was 2×2×1, shifted off Γ. The DFT code's search for lower electronic states ran on each final structure, and included magnetic ones. HSE06 and PBEsol repeated the main sites as single points on r²SCAN's structures, at 510 and 510 eV. The structures were scaled by 0.999 for PBEsol, which brings the pure host to that functional's own volume. There is no spin–orbit coupling, and no vibration or temperature. Neighbours are listed out to 2.40 Å, or to 1.22 times the nearest one's distance if that is more.", "known_errors": "No segregation energy has been checked against a measurement. Wider or longer cells moved ten guests' energies by 0.003 eV (3%) on average, and at most by 0.019. A search with about three times the starts, and harder shakes, changed one of 32 cases drawn at random by over 0.01 eV: an interstitial H, by 0.08. None of those guests had a lone pair.", "segregation_energy_on_the_lowest_site_found_in_the_fault's_own_layers_eV": {"r2SCAN": 0.276, "HSE06": 0.277, "PBEsol": 0.283}, "agreement": "The methods agree on the sign. They span 0.007, or 3% of their mean size.", "lowest_site_near_the_fault": {"height_ang": 3.81, "segregation_energy_eV": {"r2SCAN": -0.001, "HSE06": -0.001, "PBEsol": 0.0}}, "sites": [{"height_ang": -0.96, "segregation_energy_eV": {"r2SCAN": 0.539}, "r2SCAN": {"neighbours_ang": "4 O at 2.051, 3 Zn at 2.289, 3 Zn at 2.318", "bader_charge_e": -0.06, "gap_on_a_mesh_that_misses_the_band_edges_eV": 1.83}}, {"height_ang": 0.98, "segregation_energy_eV": {"r2SCAN": 0.276, "HSE06": 0.277, "PBEsol": 0.283}, "r2SCAN": {"neighbours_ang": "1 Zn at 2.052, 3 Zn at 2.070, 3 O at 2.281, 3 O at 2.294", "bader_charge_e": -0.05, "gap_on_a_mesh_that_misses_the_band_edges_eV": 1.85}}, {"height_ang": -1.63, "segregation_energy_eV": {"r2SCAN": 0.276}, "r2SCAN": {"neighbours_ang": "1 Zn at 2.051, 3 Zn at 2.070, 3 O at 2.282, 3 O at 2.293", "bader_charge_e": -0.05, "gap_on_a_mesh_that_misses_the_band_edges_eV": 1.84}}, {"height_ang": 1.65, "segregation_energy_eV": {"r2SCAN": 0.538}, "r2SCAN": {"neighbours_ang": "4 O at 2.051, 3 Zn at 2.288, 3 Zn at 2.319", "bader_charge_e": -0.06, "gap_on_a_mesh_that_misses_the_band_edges_eV": 1.84}}, {"height_ang": 3.81, "segregation_energy_eV": {"r2SCAN": -0.001, "HSE06": -0.001, "PBEsol": 0.0}, "r2SCAN": {"neighbours_ang": "3 Zn at 2.143, 3 O at 2.205, 3 O at 2.398, 3 Zn at 2.542", "bader_charge_e": -0.05, "gap_on_a_mesh_that_misses_the_band_edges_eV": 1.85}}, {"height_ang": -11.84, "role": "the reference", "stands_at_eV": 0.0, "r2SCAN": {"neighbours_ang": "3 Zn at 2.144, 3 O at 2.204, 3 O at 2.397, 3 Zn at 2.541", "bader_charge_e": -0.05, "gap_on_a_mesh_that_misses_the_band_edges_eV": 1.82}}], "relaxation_volume_at_the_reference_from_the_cell's_pressure_r2SCAN_ang3": 3.1, "clean_fault_r2SCAN": {"energy_mJ_per_m2": 68.4, "expansion_along_the_normal_ang": 0.025, "volume_for_each_site_ang3": 11.82}, "perfect_crystal_r2SCAN": {"space_group": "P6_3mc (186)", "unstrained_cell_to_which_the_indices_refer": {"a_ang": 3.236, "b_ang": 3.236, "c_ang": 5.212, "alpha": 90.0, "beta": 90.0, "gamma": 120.0}, "bulk_modulus_at_fixed_shape_and_sites_GPa": 150, "unstrained_gap_eV": 1.26}, "structures_r2SCAN": {"about": "The atoms are those nearest the guest, in Å from it, with z along the fault's normal.", "cell_ang": [[9.707, -5.604, 0.0], [0.0, 11.208, 0.0], [-1.618, -0.934, 26.083]], "at_a_height_of_0.98_ang": ["He 0.000 0.000 0.000", "Zn 0.000 0.000 2.052", "Zn -1.689 -0.975 -0.693", "Zn 0.000 1.950 -0.693", "Zn 1.689 -0.975 -0.693", "O -1.621 0.936 -1.303", "O 0.000 -1.872 -1.303", "O 1.621 0.936 -1.303", "O -1.622 -0.936 1.325", "O 0.000 1.872 1.325", "O 1.622 -0.936 1.325"], "at_the_reference": ["He 0.000 0.000 0.000", "Zn -1.681 -0.970 -0.910", "Zn 0.000 1.941 -0.910", "Zn 1.681 -0.970 -0.910", "O -1.654 -0.955 1.101", "O 0.000 1.909 1.101", "O 1.654 -0.955 1.101", "O 1.613 0.931 -1.509", "O 0.000 -1.862 -1.509", "O -1.613 0.931 -1.509", "Zn 1.618 0.934 1.722", "Zn 0.000 -1.868 1.722", "Zn -1.618 0.934 1.722"]}, "run_times": ["r²SCAN relaxation of the perfect crystal, in the DFT code (4 atoms): 13 s on 8 vCPUs (AMD EPYC).", "r²SCAN relaxation of a fault, with single points of it and of the perfect crystal, in the DFT code (20 atoms): 61 s on 16 vCPUs (AMD EPYC).", "a search of a guest's sites and forms on the learned potential PET-MAD (240 atoms): 144 s on 16 vCPUs (Intel Xeon).", "r²SCAN runs of the wide cell without a guest, in the DFT code, 2 runs (240 atoms): 55 to 207 s each on 16 vCPUs (AMD EPYC, Intel Xeon).", "r²SCAN relaxation and single point of a guest at one site, in the DFT code, 11 runs (241 atoms): 376 to 1,369 s each on 16 vCPUs (AMD EPYC, Intel Xeon).", "HSE06 single points on r²SCAN's structures, in the DFT code (241 atoms): 84 s on one H100.", "PBEsol search for the perfect crystal's volume, in the DFT code (4 atoms): 4 s on 8 vCPUs (AMD EPYC).", "PBEsol single points on r²SCAN's structures, in the DFT code, 3 runs (241 atoms): 161 to 268 s each on 16 vCPUs (AMD EPYC, Intel Xeon 6975P-C)."]}